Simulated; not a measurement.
{"formula": "Cd4Al6PoO12", "space_group": "I-43m", "property": "band gap", "method": {"name": "HSE06, without phonons or spin–orbit coupling, but for the values that name the coupling", "program": "dft", "known_error": "We have no test against measurement on compounds of Po or At, and in our tests on 56 of Tl, Pb or Bi, HSE06 without spin–orbit coupling missed the measured gap by 0.5 eV on average, and was usually too wide."}, "notes": ["The change that spin–orbit coupling makes to the gap is from HSE06 made self-consistent with it.", "In our tests on 16 gaps under 4 eV, HSE06 with the coupling was 0.2 eV narrower than measured on average, and it can be 1 eV narrower in an ionic crystal.", "The remaining notes are on the crystal's structure and ground state.", "Nearly all the compounds of Po from which the hull is built are copies of like elements' compounds, so a missing competing phase is likelier than usual."], "values": {"band_gap_eV": 3.32, "gap_type": "indirect, but nearly direct", "valence_top_at": "N", "conduction_bottom_at": "Γ", "least_direct_gap_eV": 3.34, "least_direct_gap_at": "Γ", "band_gap_with_spin_orbit_eV": 2.87, "gap_type_with_spin_orbit": "direct, or nearly so", "least_direct_gap_with_spin_orbit_eV": 2.87}, "structure": {"cell": {"a": 9.012}, "sites": [["Cd", "8c", 0.184, 0.184, 0.184], ["Al", "12d", 0.25, 0.5, 0], ["Po", "2a", 0, 0, 0], ["O", "24g", 0.1444, 0.1444, 0.423]], "relaxed_in": "r²SCAN", "starting_structure": "a guess, made by putting other elements into another crystal's structure, with its cell estimated from like compounds, by learned potentials and a fit to DFT's volumes"}, "ground_state": {"method": "r²SCAN", "program": "dft", "energy_above_hull_meV_per_atom": 0, "band_gap_eV": 2.67, "band_gap_with_spin_orbit_eV": 2.28, "magnetic_order": "none"}, "run_times": {"this_property": ["HSE06 single point with band energies, 2 runs (23 atoms, 3×3×3 k-mesh): 30 s (bands at 2 k-points) and 68 s (bands at 4 k-points) on 16 vCPUs.", "HSE06+SOC single point with band energies (23 atoms, 3×3×3 k-mesh, bands at 2 k-points): 2.6 min on 32 vCPUs (AMD EPYC).", "Together these used 1.8 vCPU-hours."]}}